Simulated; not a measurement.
{"subject": "Segregation of Pd to the Σ3 (111)[1-10] symmetric tilt boundary of Cu (fcc)", "series": ["Guests at the Σ3 (111)[1-10] symmetric tilt boundary of Cu (fcc), in which the guest changes", "Pd at the grain boundaries of Cu (fcc), in which the boundary changes", "Pd at the Σ3 (111)[1-10] symmetric tilt boundary of fcc metals, in which the host changes"], "method": "Plane-wave PAW r²SCAN, at a cutoff of 450 eV, with no spin–orbit coupling, zero-point energy or entropy. The periodic cell has 144 sites and one guest for every 0.66 nm² of the boundary, 8.8 Å from its images. Its size is fixed, and its second boundary, whose atoms are held, is 12.4 Å away. The learned potential PET-MAD proposed forms at the boundary from 15 starts. r²SCAN relaxed 2 of those forms, mostly the likeliest to be lowest. The perfect crystal, in a cell of 108 sites, was searched likewise. The starts had the guest both on sites and in holes, and an atom that it replaces goes to the perfect crystal. A guest beside a vacancy wasn't tried, and a large one may lie lower there. Relaxations ran to 0.015 eV/Å, looser than the program's default, on 6 k-points with a Gaussian smearing of 0.25 eV. Each energy is a single point on 35 k-points, at a smearing of 0.15 eV, with a search for lower electronic states, extrapolated to no smearing. In those the program solves a few k-points and interpolates to the rest, which isn't its default, and the search's trials take a coarser mesh. The other cells' meshes are about as dense. The other methods are such single points on r²SCAN's lowest structures, scaled to their own volume of Cu: PBEsol (360 eV, lengths × 0.9964) and RPBE (360 eV, lengths × 1.0269). Neighbours are an element's atoms up to 1.25 times as far as its nearest. A segregation energy is a form's energy less that of the guest's lowest form in the perfect crystal, so a negative one means that the boundary binds it. Whether the guest would dissolve or precipitate isn't tested.", "known_errors": "In our tests on 14 cases in metals, twice the area moved the lowest segregation energy by 0.04 eV on average (6% of the mean size, and at most 0.20 eV), and the change in the work of separation by 0.05 eV on average (5% of the mean size, and at most 0.39 eV). Harder searches on other potentials found a form over 0.05 eV lower, in the bulk or at the boundary, in none of 40 random cases, and on the faces in 1 of 40.", "lab_check": "This sort missed its lab check, of segregation energies in metals. Differences between guests' enthalpies in one metal were off by 0.43 eV, or 139% of their measured size. The median of three of our higher-energy boundaries stood for a polycrystal. Ours is the lowest site's energy at 0 K, while a measurement is made hot, and averages over many sites.", "clean_boundary": {"method": "r²SCAN", "crystal": "fcc", "sigma": 3, "disorientation_deg": 60.0, "energy_J_m2": 0.024, "excess_volume_A": -0.0, "work_of_separation_J_m2": 3.15, "roomiest_hole_radius_A": 1.79, "roomiest_hole_radius_in_the_bulk_A": 1.79, "repeat_in_coincidence_cells": 1, "found_by": "A search of 3,379 trials on interatomic potentials, ranked by the learned PET-MAD, varied the grains' slide, the boundary's number of atoms and its repeat, at the crystal's composition. r²SCAN relaxed the lowest candidates, and this is the lowest of those that ended soundly, or the simplest that ties with it."}, "in_the_perfect_crystal": [{"form": "in place of Cu", "r²SCAN": {"site_without_the_guest": {"neighbours": "12 Cu at a mean 2.53 Å", "Voronoi_volume_A3": 11.4}, "guest_to_neighbours_A": {"Cu": [2.57, 2.57, 2.57, 2.57, 2.57, 2.57, 2.57, 2.57, 2.57, 2.57, 2.57, 2.57]}, "guest_Voronoi_volume_A3": 12.0, "largest_move_of_the_host_A": 0.04, "guest_Bader_charge_e": -0.41}}], "at_the_boundary": [{"form": "in place of Cu, on the plane", "such_places_per_nm2": 18.06, "r²SCAN": {"site_without_the_guest": {"neighbours": "12 Cu at a mean 2.53 Å", "Voronoi_volume_A3": 11.4}, "guest_to_neighbours_A": {"Cu": [2.57, 2.57, 2.57, 2.57, 2.57, 2.57, 2.57, 2.58, 2.58, 2.58, 2.58, 2.58]}, "guest_Voronoi_volume_A3": 12.0, "largest_move_of_the_host_A": 0.07, "guest_Bader_charge_e": -0.41, "segregation_energy_eV": 0.01}}, {"form": "in place of Cu, 2.1 Å from the plane", "such_places_per_nm2": 36.13, "r²SCAN": {"site_without_the_guest": {"neighbours": "12 Cu at a mean 2.53 Å", "Voronoi_volume_A3": 11.4}, "guest_to_neighbours_A": {"Cu": [2.57, 2.57, 2.57, 2.57, 2.57, 2.57, 2.57, 2.57, 2.57, 2.57, 2.58, 2.58]}, "guest_Voronoi_volume_A3": 12.0, "largest_move_of_the_host_A": 0.06, "guest_Bader_charge_e": -0.41, "segregation_energy_eV": 0.02}}], "lowest_form": {"segregation_energy_eV": {"r²SCAN": 0.01, "PBEsol": 0.02, "RPBE": 0.01}, "agreement": "In r²SCAN, PBEsol and RPBE the value is within 0.05 eV of zero."}, "cohesion": {"method": "The cell is parted at the weakest cut that was found for the clean boundary (others may be as weak) by 13 Å of vacuum, with a dipole correction, and relaxed. The change in the work of separation is the guest's energy on the faces less that in its lowest form at the boundary (Rice and Wang's measure), so a positive one strengthens it and a negative one embrittles it. This is ideal brittle parting, with no plasticity, and it matters only as far as the guest gathers there. r²SCAN relaxed 2 of the potential's forms on the faces.", "lab_check": "This sort passed its lab check, of the sign of a guest's effect on cohesion in metals. Most of those measurements are loose, and the size of the change is unchecked.", "with_the_guest_in_its_lowest_form_on_or_just_under_either_face": {"form": "in place of Cu, in the outermost plane of a face", "r²SCAN": {"site_without_the_guest": {"neighbours": "9 Cu at a mean 2.52 Å"}, "guest_to_neighbours_A": {"Cu": [2.57, 2.57, 2.57, 2.57, 2.57, 2.57, 2.6, 2.6, 2.6]}, "largest_move_of_the_host_A": 0.05, "guest_Bader_charge_e": -0.39, "change_in_work_function_eV": 0.0, "segregation_energy_eV": -0.18}, "change_in_work_of_separation_eV_per_guest": {"r²SCAN": -0.2, "PBEsol": -0.16, "RPBE": -0.14}, "at_this_coverage": {"r²SCAN": {"J_m2": -0.05, "percent_of_the_clean_work": -1.5}}, "agreement": "The methods agree on the sign. In r²SCAN, PBEsol and RPBE it lowers the work of separation of the boundary. They span 0.06 eV, or 30% of the largest."}, "with_the_guest_left_where_that_cut_finds_it": "the same form"}, "structure": {"about": "The lowest form at the boundary, relaxed in r²SCAN, in Å, from the guest outwards. The boundary is normal to z.", "cell": [[7.585, -4.379, 0.0], [7.585, 4.379, 0.0], [0.0, 0.0, 24.772]], "atoms": "Pd 0.00 0.00 0.00; Cu -2.57 0.01 0.00; Cu -1.29 2.22 0.00; Cu 1.28 -2.23 0.00; Cu 2.57 0.01 0.00; Cu -1.28 -2.23 0.00; Cu 1.29 2.22 0.00; Cu -1.28 0.74 2.11; Cu -1.28 0.74 -2.11; Cu 0.01 -1.49 2.11; Cu 1.29 0.74 2.11; Cu 0.01 -1.49 -2.11; Cu 1.29 0.74 -2.11; Cu -2.51 -1.46 2.07; Cu 0.01 2.91 2.07; Cu -2.51 -1.46 -2.07; Cu 0.01 2.91 -2.07; Cu 2.53 -1.46 -2.07; Cu 2.53 -1.46 2.07; Cu -3.78 -2.18 0.00; Cu 0.00 4.37 0.00; Cu 3.78 -2.18 0.00; Cu -3.79 0.73 2.07; Cu -2.53 2.92 2.07; Cu -3.79 0.73 -2.08; Cu -1.25 -0.74 4.15; Cu 0.01 1.45 4.15; Cu -1.25 -0.74 -4.15; Cu 0.01 1.45 -4.15; Cu 3.81 0.73 2.07; Cu 3.81 0.73 -2.07; Cu 1.28 -0.74 4.15; Cu 1.28 -0.74 -4.15; Cu -5.06 0.00 0.00; Cu 5.06 0.00 0.00; Cu -2.52 1.46 4.14; Cu -2.52 1.46 -4.15; Cu 0.01 -2.93 4.14; Cu 2.55 1.46 4.14; Cu 0.01 -2.93 -4.14; Cu 2.55 1.46 -4.14; Cu -5.04 -1.46 2.07; Cu -5.04 -1.46 -2.08; Cu -3.78 -0.73 4.13; Cu -1.25 3.64 4.13; Cu -3.78 -0.73 -4.13; Cu -1.25 3.64 -4.13; Cu -2.51 -2.93 4.13; Cu 1.28 3.64 4.13; Cu -2.51 -2.92 -4.13; Cu 1.28 3.64 -4.13; Cu 5.06 -1.46 -2.08; Cu 3.80 -0.73 -4.13; Cu 3.80 -0.73 4.13; Cu 0.02 -0.01 6.20; Cu 0.02 -0.01 -6.21; Cu -5.05 1.45 4.13; Cu -6.31 0.72 2.07; Cu -5.05 1.45 -4.13; Cu -6.32 0.72 -2.07; Cu -2.51 -0.01 6.20; Cu -1.25 2.18 6.20; Cu -2.51 -0.01 -6.20; Cu -1.25 2.18 -6.20; Cu -1.25 -2.20 6.20; Cu 1.28 2.18 6.20; Cu -1.25 -2.20 -6.20; Cu 6.33 0.72 -2.08; Cu 1.28 2.18 -6.20; Cu 6.33 0.72 2.07; Cu 1.28 -2.20 6.20; Cu 2.55 -0.01 6.20; Cu 1.28 -2.20 -6.20; Cu 2.55 -0.01 -6.20; Cu -3.78 2.18 6.20; Cu -3.78 2.18 -6.20; Cu -3.77 -2.20 6.20; Cu 0.02 4.37 6.20; Cu -3.77 -2.20 -6.20; Cu 0.02 4.37 -6.20; Cu -5.04 -0.01 6.19; Cu -5.04 -0.01 -6.20; Cu 5.07 -0.01 6.19; Cu 5.07 -0.01 -6.20; Cu -1.24 0.72 8.26; Cu -1.24 0.72 -8.26; Cu 0.02 -1.47 8.26; Cu 1.29 0.72 8.26; Cu 0.02 -1.47 -8.26; Cu 1.29 0.72 -8.26; Cu -2.51 -1.47 8.26; Cu 0.02 2.91 8.26; Cu -2.51 -1.47 -8.26; Cu 0.02 2.91 -8.26; Cu 2.55 -1.47 8.26; Cu 2.55 -1.47 -8.26; Cu -3.77 0.72 8.26; Cu -2.51 2.91 8.26; Cu -3.77 0.72 -8.26; Cu -2.51 2.91 -8.26; Cu 3.81 0.72 8.26; Cu 3.81 0.72 -8.26; Cu -5.04 -1.47 8.26; Cu -5.04 -1.47 -8.26; Cu -6.30 0.72 8.26; Cu -6.30 0.72 -8.26; Cu 0.03 1.45 10.32; Cu -1.24 -0.74 10.32; Cu -1.24 -0.74 -10.32; Cu 0.03 1.45 -10.32; Cu 1.29 -0.74 10.32; Cu 1.29 -0.74 -10.32; Cu 6.34 0.72 8.26; Cu 6.34 0.72 -8.26; Cu -2.50 1.45 10.32; Cu -2.50 1.45 -10.32; Cu 0.02 -2.93 10.32; Cu 2.55 1.45 10.32; Cu 0.03 -2.93 -10.32; Cu 2.55 1.45 -10.32; Cu -3.77 -0.74 10.32; Cu -1.24 3.63 10.32; Cu -3.77 -0.74 -10.32; Cu -1.24 3.63 -10.32; Cu -2.50 -2.93 10.32; Cu -2.50 -2.93 -10.32; Cu 3.82 -0.74 10.32; Cu 3.82 -0.74 -10.32; Cu -5.03 1.45 10.32; Cu -5.03 1.45 -10.32; Cu -6.30 -0.74 10.32; Cu -6.30 -0.74 -10.32; Cu 0.03 -0.02 12.38; Cu -2.50 -0.02 12.38; Cu -1.23 2.17 12.38; Cu -1.23 -2.21 12.38; Cu 1.30 2.17 12.38; Cu 1.30 -2.21 12.38; Cu 2.56 -0.02 12.38; Cu -3.76 2.17 12.38; Cu -3.76 -2.21 12.38; Cu -5.02 -0.02 12.38; Cu 5.09 -0.02 12.38; Cu -7.55 -0.02 12.38"}, "run_times": ["relaxations with the learned potential PET-MAD, which propose the guest's sites, 3 runs (108 to 144 atoms): 139 to 435 s each on 16 vCPUs (AMD EPYC).", "r²SCAN relaxation, 8 runs (108 to 144 atoms): 95 to 1,235 s each on 8 vCPUs (AMD EPYC, Intel Xeon).", "r²SCAN single point, with a search for lower electronic states, in the DFT code, 7 runs (108 to 144 atoms): 354 to 1,455 s each on 16 vCPUs (AMD EPYC, AMD EPYC 9755).", "PBEsol stresses of the perfect crystal, for its lattice, in the DFT code (1 atoms): 4 s on 16 vCPUs (AMD EPYC).", "PBEsol single point, with a search for lower electronic states, in the DFT code, 2 runs (108 atoms): 319 to 755 s each on 8 vCPUs (AMD EPYC, AMD EPYC 9755).", "RPBE stresses of the perfect crystal, for its lattice, in the DFT code (1 atoms): 5 s on 16 vCPUs (AMD EPYC).", "RPBE single point, with a search for lower electronic states, in the DFT code, 2 runs (108 atoms): 466 to 731 s each on 8 vCPUs (AMD EPYC, Intel Xeon).", "PBEsol single point, with a search for lower electronic states, in the DFT code, 3 runs (144 atoms): 351 to 973 s each on 16 vCPUs (AMD EPYC, Intel Xeon).", "RPBE single point, with a search for lower electronic states, in the DFT code, 3 runs (144 atoms): 362 to 661 s each on 16 vCPUs (AMD EPYC, AMD EPYC 9R45, Intel Xeon).", "r²SCAN relaxation, 4 runs (144 atoms): 144 to 571 s each on 16 vCPUs (AMD EPYC, Intel Xeon).", "PBEsol single point, with a search for lower electronic states, in the DFT code (144 atoms): 35 s on one H200.", "RPBE single point, with a search for lower electronic states, in the DFT code (144 atoms): 42 s on one H200."]}